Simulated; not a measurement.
{"material": "amorphous Al₄₅Si₃₆La₁₉ oxide", "family": "silicate, aluminate and oxynitride glasses", "design": {"Al": 45, "Mg": 0, "Sr": 0, "La": 19, "Y": 0, "Sc": 0, "Ta": 0, "Ti": 0, "nitrogen": 0}, "nominal_atomic_percent": {"Al": 16.79, "Si": 13.43, "La": 7.09, "O": 62.69}, "method": "One small cell of this glass, which a learned potential quenched from the melt. r²SCAN in the DFT code relaxed the atoms without spin, in a cell whose volume the potential had set, and HSE06 was run on the result. A gap lies between a cell's highest filled and lowest empty levels at Γ, so tail and defect states count. The formation energy is from the elements' crystals and O₂ and N₂ molecules, with no correction. The quench is many orders of magnitude faster than any real melt's, and the glass has no hydrogen or pores, so a deposited film may be denser or lighter. This composition may crystallise or unmix when it is really melted.", "check_against_measurements": "None of these values has been checked against measurements.", "atoms_in_the_cell": {"Al": 14, "La": 6, "O": 52, "Si": 11}, "shows_crystalline_order": false, "formation_energy_ev_per_atom": -3.193, "r2scan_gap_ev": 4.327, "hse06_gap_ev": 5.461, "relaxation": {"converged": true, "steps": 7, "energy_change_ev": -0.108, "largest_force_left_ev_per_angstrom": 0.044}, "structure_from_the_learned_potential": {"cubic_cell_side_angstrom": 10.445, "positions_angstrom": {"Al": [[6.576, 4.852, 2.238], [7.92, 3.593, 8.405], [9.409, 4.009, 1.027], [7.474, 7.67, 9.47], [5.374, 2.431, 8.196], [7.805, 6.384, 6.704], [10.202, 7.182, 4.567], [0.212, 9.088, 2.716], [10.333, 2.42, 9.422], [2.898, 7.818, 2.083], [1.239, 10.184, 0.409], [9.341, 6.625, 1.254], [0.063, 1.735, 2.145], [8.461, 1.693, 6.668]], "La": [[2.487, 1.206, 8.049], [7.395, 10.277, 1.126], [10.096, 9.083, 8.009], [0.417, 4.458, 6.839], [2.368, 4.513, 0.163], [7.883, 9.403, 4.84]], "O": [[8.503, 4.91, 7.347], [3.958, 8.704, 9.159], [8.266, 7.601, 7.916], [0.413, 2.746, 0.756], [4.905, 0.592, 8.236], [10.199, 9.092, 4.388], [6.221, 3.94, 8.904], [5.433, 0.823, 0.794], [6.561, 9.221, 9.47], [1.276, 3.391, 8.802], [8.738, 7.932, 0.207], [1.773, 9.168, 1.945], [1.809, 2.6, 6.206], [2.469, 6.761, 3.399], [4.094, 2.491, 9.566], [10.047, 7.41, 2.66], [7.589, 0.851, 3.294], [1.317, 8.778, 9.793], [4.276, 2.899, 6.873], [9.565, 2.556, 7.723], [5.922, 6.193, 3.095], [0.036, 5.406, 0.629], [2.769, 0.552, 0.093], [2.768, 7.011, 0.504], [6.786, 3.482, 3.295], [8.76, 3.271, 9.965], [7.106, 8.592, 2.632], [4.521, 8.345, 2.241], [9.143, 2.786, 2.507], [8.568, 2.429, 5.099], [3.68, 2.512, 4.297], [1.934, 9.417, 7.091], [0.773, 7.277, 6.152], [5.477, 4.523, 0.928], [10.161, 0.051, 1.631], [2.831, 4.789, 5.334], [2.153, 7.002, 8.229], [0.323, 0.668, 9.437], [3.481, 2.485, 1.627], [5.615, 8.27, 4.647], [5.579, 8.865, 7.057], [8.759, 10.44, 6.715], [1.438, 1.659, 3.162], [2.203, 4.195, 2.863], [3.553, 7.465, 6.059], [8.589, 7.06, 5.277], [0.444, 5.457, 4.46], [6.068, 6.367, 6.452], [6.42, 6.395, 9.759], [8.217, 5.258, 1.637], [4.014, 5.325, 9.314], [7.054, 2.184, 7.578]], "Si": [[3.235, 3.21, 5.704], [7.924, 2.423, 3.62], [5.251, 9.49, 8.525], [4.049, 1.512, 0.433], [2.002, 5.367, 4.006], [2.705, 2.619, 3.023], [2.165, 7.835, 6.776], [5.158, 7.62, 6.087], [5.498, 5.094, 9.853], [2.64, 7.83, 9.561], [5.757, 7.766, 3.058]]}}, "structure_relaxed_by_dft": {"cubic_cell_side_angstrom": 10.445, "positions_angstrom": {"Al": [[6.553, 4.837, 2.231], [7.906, 3.594, 8.414], [9.416, 4.023, 1.035], [7.466, 7.669, 9.431], [5.372, 2.433, 8.207], [7.792, 6.363, 6.685], [10.192, 7.179, 4.551], [0.235, 9.107, 2.746], [10.327, 2.436, 9.43], [2.94, 7.829, 2.075], [1.234, 10.201, 0.427], [9.344, 6.632, 1.241], [0.098, 1.759, 2.153], [8.471, 1.689, 6.685]], "La": [[2.461, 1.228, 8.031], [7.327, 10.208, 1.16], [10.085, 9.079, 8.037], [0.387, 4.434, 6.805], [2.409, 4.512, 0.163], [7.856, 9.394, 4.883]], "O": [[8.498, 4.898, 7.35], [3.957, 8.711, 9.17], [8.271, 7.597, 7.882], [0.415, 2.751, 0.751], [4.892, 0.588, 8.241], [10.185, 9.087, 4.408], [6.207, 3.938, 8.902], [5.431, 0.831, 0.747], [6.567, 9.227, 9.452], [1.282, 3.396, 8.8], [8.724, 7.94, 0.18], [1.802, 9.175, 1.974], [1.813, 2.601, 6.171], [2.506, 6.757, 3.382], [4.071, 2.512, 9.569], [10.064, 7.435, 2.634], [7.621, 0.818, 3.293], [1.33, 8.8, 9.822], [4.261, 2.89, 6.882], [9.577, 2.561, 7.726], [5.904, 6.162, 3.122], [0.043, 5.412, 0.624], [2.744, 0.598, 0.108], [2.782, 7.012, 0.504], [6.769, 3.425, 3.242], [8.761, 3.279, 9.968], [7.135, 8.533, 2.678], [4.573, 8.348, 2.218], [9.166, 2.787, 2.532], [8.522, 2.424, 5.111], [3.719, 2.553, 4.304], [1.914, 9.418, 7.097], [0.781, 7.261, 6.141], [5.436, 4.575, 0.908], [10.194, 0.068, 1.648], [2.813, 4.799, 5.337], [2.107, 7.023, 8.256], [0.304, 0.671, 9.438], [3.544, 2.496, 1.643], [5.593, 8.253, 4.658], [5.581, 8.849, 7.069], [8.758, 10.435, 6.748], [1.485, 1.66, 3.154], [2.214, 4.195, 2.857], [3.542, 7.461, 6.09], [8.584, 7.035, 5.259], [0.448, 5.461, 4.417], [6.053, 6.352, 6.456], [6.427, 6.389, 9.72], [8.202, 5.262, 1.625], [3.999, 5.325, 9.267], [7.061, 2.166, 7.606]], "Si": [[3.242, 3.231, 5.703], [7.922, 2.4, 3.609], [5.245, 9.49, 8.527], [4.045, 1.523, 0.427], [2.012, 5.372, 3.986], [2.744, 2.634, 3.025], [2.147, 7.838, 6.798], [5.149, 7.608, 6.098], [5.477, 5.108, 9.824], [2.636, 7.846, 9.575], [5.767, 7.732, 3.082]]}}, "run_times": ["a learned potential's quench at 7 K/ps in LAMMPS, 4 melts to a run, 4 runs (402 atoms): 4,800 to 4,900 s each on 4 vCPUs (AMD EPYC).", "a learned potential's quench of 6 small cells in LAMMPS (83 atoms): 316 s on 4 vCPUs (AMD EPYC).", "r²SCAN relaxation, 6 runs (78 to 83 atoms): 39 to 70 s each on 16 vCPUs (AMD EPYC, Intel Xeon).", "r²SCAN single point, 6 runs (78 to 83 atoms): 8 to 12 s each on 16 vCPUs (AMD EPYC, Intel Xeon).", "HSE06 single point, 6 runs (78 to 83 atoms): 13 to 23 s each on 16 vCPUs (AMD EPYC)."]}